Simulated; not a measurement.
{"series": "Clusters of 3 atoms on monolayer 1T-SnS₂", "what_changes": "the metal", "about": "These values are gathered from the members' own records, and the series may have further members that aren't given here. A pair of members is compared in the methods that have both. The methods disagree on it if two put it in opposite orders, each by more than any stated margin, and it's otherwise too close to tell if one is within that margin. Signs are counted likewise. A percentage is null where the mean size is within the margin. Agreement between methods doesn't show that they're right.", "quantities": [{"quantity": "heaped less flat, for the whole cluster (positive if flat is lower), in eV", "methods_and_checks": ["Slab DFT in our DFT code, on the lowest flat and heaped clusters that a search with learned potentials and DFT found. Each semilocal method relaxed those, and any hybrid's or VASP's values are single points. A positive binding is a gain. One that breaks or much stretches a bond of the slab counts as reacted, and is used only where no other was found, or where most clusters react. A cluster is heaped if an atom sits on top of others, or stands over 1.2 Å above one and clearly further from the slab, so an upright one counts. Any other is called flat, and can be tilted, puckered or even three-dimensional. Either may be a saddle. This method missed our own marks against measurements. In r²SCAN+rVV10, dimers' binding on metals had a median error of 47% (0.09 eV; always guessing the measured median gives 34%), too strong in 6 of 14, with the right sign in 10 of 11 changes over 0.1 eV. Lone atoms' binding, nearly all on metals, had a median error of 26% (0.53 eV; always guessing the measured median gives 15%), too strong in 21 of 26, with the right sign in 48 of 62 changes over 0.1 eV. Whether the flat cluster of six is the lower gave the observed wetting in 50 of 59 pairs, and wrongly said 'wets' in 9 and 'does not wet' in 0, while guessing that metals alone are wetted gets 50. No nitride, silica or passivated face was among these. The search can miss a form's lowest cluster, and the slab, its mesh or a sheet's cell can be too small. A search of twice the effort from another seed, on 25 random pairs whose surface mostly stays intact, ended over 0.1 eV lower for 8 of 129 structures and as much higher for 1 (by at most 1.2 eV, or 11% of that one's binding against free atoms). It found 6 forms that the first hadn't, and missed 3. With a denser mesh (and a metal one layer thicker) or a wider sheet, the binding per atom of 12 clusters of four against free atoms moved by at most 0.09 eV (2%). Heaped less flat moved by at most 0.11 eV (10% of its mean size), but for one case whose new search missed the lowest heap, by 2.0 eV."], "members": [{"member": "Ag", "note": "Its own record lists doubts.", "r²SCAN+rVV10": -0.41, "PBEsol": -0.49}, {"member": "Al", "note": "Its flat form's atoms differ in height by 1.3 Å, so that form isn't a level layer. A reacted structure lies 5.2 eV lower in r²SCAN+rVV10. Its own record lists doubts.", "r²SCAN+rVV10": -0.48, "PBEsol": -0.28}, {"member": "Bi", "note": "Its own record lists doubts.", "r²SCAN+rVV10": 1.04, "PBEsol": 0.96, "rev-vdW-DF2": 0.91}, {"member": "Pd", "note": "A reacted structure lies 1.2 eV lower in r²SCAN+rVV10. Its own record lists doubts.", "r²SCAN+rVV10": 2.92, "rev-vdW-DF2": 2.95}, {"member": "Sb", "r²SCAN+rVV10": 1.01, "PBEsol": 1.01, "rev-vdW-DF2": 0.93}, {"member": "Sn", "note": "Its own record lists doubts.", "r²SCAN+rVV10": 0.78, "PBEsol": 0.82, "rev-vdW-DF2": 0.98}, {"member": "Zn", "note": "Its flat form's atoms differ in height by 1.2 Å, so that form isn't a level layer. Its own record lists doubts.", "r²SCAN+rVV10": 0.0, "PBEsol": 0.0, "rev-vdW-DF2": 0.0}]}, {"quantity": "binding per atom, against lone adatoms, in eV", "methods_and_checks": ["Slab DFT in our DFT code, on the lowest flat and heaped clusters that a search with learned potentials and DFT found. Each semilocal method relaxed those, and any hybrid's or VASP's values are single points. A positive binding is a gain. One that breaks or much stretches a bond of the slab counts as reacted, and is used only where no other was found, or where most clusters react. A cluster is heaped if an atom sits on top of others, or stands over 1.2 Å above one and clearly further from the slab, so an upright one counts. Any other is called flat, and can be tilted, puckered or even three-dimensional. Either may be a saddle. This method missed our own marks against measurements. In r²SCAN+rVV10, dimers' binding on metals had a median error of 47% (0.09 eV; always guessing the measured median gives 34%), too strong in 6 of 14, with the right sign in 10 of 11 changes over 0.1 eV. Lone atoms' binding, nearly all on metals, had a median error of 26% (0.53 eV; always guessing the measured median gives 15%), too strong in 21 of 26, with the right sign in 48 of 62 changes over 0.1 eV. Whether the flat cluster of six is the lower gave the observed wetting in 50 of 59 pairs, and wrongly said 'wets' in 9 and 'does not wet' in 0, while guessing that metals alone are wetted gets 50. No nitride, silica or passivated face was among these. The search can miss a form's lowest cluster, and the slab, its mesh or a sheet's cell can be too small. A search of twice the effort from another seed, on 25 random pairs whose surface mostly stays intact, ended over 0.1 eV lower for 8 of 129 structures and as much higher for 1 (by at most 1.2 eV, or 11% of that one's binding against free atoms). It found 6 forms that the first hadn't, and missed 3. With a denser mesh (and a metal one layer thicker) or a wider sheet, the binding per atom of 12 clusters of four against free atoms moved by at most 0.09 eV (2%). Heaped less flat moved by at most 0.11 eV (10% of its mean size), but for one case whose new search missed the lowest heap, by 2.0 eV."], "members": [{"member": "Ag", "note": "Its own record lists doubts.", "r²SCAN+rVV10": 0.2, "PBEsol": 0.08, "rev-vdW-DF2": 0.12}, {"member": "Al", "note": "Its flat form's atoms differ in height by 1.3 Å, so that form isn't a level layer. A reacted structure lies 5.2 eV lower in r²SCAN+rVV10. Its own record lists doubts.", "r²SCAN+rVV10": 0.34, "PBEsol": 0.13}, {"member": "Au", "note": "Its own record lists doubts.", "r²SCAN+rVV10": 0.83, "PBEsol": 0.61, "rev-vdW-DF2": 0.64}, {"member": "Bi", "note": "Its own record lists doubts.", "r²SCAN+rVV10": 1.0, "PBEsol": 0.61}, {"member": "Co", "note": "The surface reacts, and a lower structure may well have been missed.", "r²SCAN+rVV10": 0.35, "PBEsol": 0.48}, {"member": "Fe", "note": "The surface reacts, and a lower structure may well have been missed.", "r²SCAN+rVV10": 0.62, "PBEsol": 0.52, "rev-vdW-DF2": 0.48}, {"member": "In", "note": "Its own record lists doubts.", "r²SCAN+rVV10": -0.12, "PBEsol": -0.15}, {"member": "Ir", "note": "The surface reacts, and a lower structure may well have been missed.", "r²SCAN+rVV10": 0.89, "PBEsol": 0.85, "rev-vdW-DF2": 0.77}, {"member": "Mg", "note": "The surface reacts, and a lower structure may well have been missed.", "r²SCAN+rVV10": 0.73, "PBEsol": 0.6, "rev-vdW-DF2": 0.57}, {"member": "Mn", "note": "The surface reacts, and a lower structure may well have been missed.", "r²SCAN+rVV10": 0.33}, {"member": "Nb", "note": "The surface reacts, and a lower structure may well have been missed.", "r²SCAN+rVV10": 1.2, "PBEsol": 1.2, "rev-vdW-DF2": 1.35}, {"member": "Ni", "note": "The surface reacts, and a lower structure may well have been missed.", "r²SCAN+rVV10": 0.03, "PBEsol": 0.0, "rev-vdW-DF2": 0.0}, {"member": "Pd", "note": "A reacted structure lies 1.2 eV lower in r²SCAN+rVV10. Its own record lists doubts.", "PBEsol": -0.29, "rev-vdW-DF2": -0.31}, {"member": "Pt", "note": "The surface reacts, and a lower structure may well have been missed.", "r²SCAN+rVV10": 0.68, "PBEsol": 0.63, "rev-vdW-DF2": 0.62}, {"member": "Re", "note": "In HSE06+D3(BJ) a structure is from another search. The surface reacts, and a lower structure may well have been missed.", "r²SCAN+rVV10": 1.15, "PBEsol": 0.91, "rev-vdW-DF2": 0.74}, {"member": "Rh", "note": "Its flat form's atoms differ in height by 1.2 Å, so that form isn't a level layer. A reacted structure lies 3.8 eV lower in r²SCAN+rVV10. Its own record lists doubts.", "r²SCAN+rVV10": -0.5}, {"member": "Sb", "r²SCAN+rVV10": 1.28, "PBEsol": 0.92, "rev-vdW-DF2": 0.88}, {"member": "Sn", "note": "Its own record lists doubts.", "r²SCAN+rVV10": 0.28, "PBEsol": 0.01, "rev-vdW-DF2": -0.02}, {"member": "Ta", "note": "The surface reacts, and a lower structure may well have been missed.", "r²SCAN+rVV10": 1.36, "PBEsol": 1.27, "rev-vdW-DF2": 1.31}, {"member": "W", "note": "The surface reacts, and a lower structure may well have been missed.", "r²SCAN+rVV10": 0.77, "PBEsol": 0.73, "rev-vdW-DF2": 0.72}, {"member": "Zn", "note": "Its flat form's atoms differ in height by 1.2 Å, so that form isn't a level layer. Its own record lists doubts.", "PBEsol": 0.2, "rev-vdW-DF2": 0.22}]}, {"quantity": "energy per atom over the bulk metal, in eV", "methods_and_checks": ["Slab DFT in our DFT code, on the lowest flat and heaped clusters that a search with learned potentials and DFT found. Each semilocal method relaxed those, and any hybrid's or VASP's values are single points. A positive binding is a gain. One that breaks or much stretches a bond of the slab counts as reacted, and is used only where no other was found, or where most clusters react. A cluster is heaped if an atom sits on top of others, or stands over 1.2 Å above one and clearly further from the slab, so an upright one counts. Any other is called flat, and can be tilted, puckered or even three-dimensional. Either may be a saddle. This method missed our own marks against measurements. In r²SCAN+rVV10, dimers' binding on metals had a median error of 47% (0.09 eV; always guessing the measured median gives 34%), too strong in 6 of 14, with the right sign in 10 of 11 changes over 0.1 eV. Lone atoms' binding, nearly all on metals, had a median error of 26% (0.53 eV; always guessing the measured median gives 15%), too strong in 21 of 26, with the right sign in 48 of 62 changes over 0.1 eV. Whether the flat cluster of six is the lower gave the observed wetting in 50 of 59 pairs, and wrongly said 'wets' in 9 and 'does not wet' in 0, while guessing that metals alone are wetted gets 50. No nitride, silica or passivated face was among these. The search can miss a form's lowest cluster, and the slab, its mesh or a sheet's cell can be too small. A search of twice the effort from another seed, on 25 random pairs whose surface mostly stays intact, ended over 0.1 eV lower for 8 of 129 structures and as much higher for 1 (by at most 1.2 eV, or 11% of that one's binding against free atoms). It found 6 forms that the first hadn't, and missed 3. With a denser mesh (and a metal one layer thicker) or a wider sheet, the binding per atom of 12 clusters of four against free atoms moved by at most 0.09 eV (2%). Heaped less flat moved by at most 0.11 eV (10% of its mean size), but for one case whose new search missed the lowest heap, by 2.0 eV."], "members": [{"member": "Ag", "note": "Its own record lists doubts.", "r²SCAN+rVV10": 1.21, "PBEsol": 1.07, "rev-vdW-DF2": 0.94}, {"member": "Al", "note": "Its flat form's atoms differ in height by 1.3 Å, so that form isn't a level layer. A reacted structure lies 5.2 eV lower in r²SCAN+rVV10. Its own record lists doubts.", "r²SCAN+rVV10": 0.97, "PBEsol": 0.78}, {"member": "Au", "note": "Its own record lists doubts.", "r²SCAN+rVV10": 1.46, "PBEsol": 1.24, "rev-vdW-DF2": 1.14}, {"member": "Co", "note": "The surface reacts, and a lower structure may well have been missed.", "r²SCAN+rVV10": 0.57, "PBEsol": 0.24, "rev-vdW-DF2": 0.27}, {"member": "Fe", "note": "The surface reacts, and a lower structure may well have been missed.", "r²SCAN+rVV10": 0.57, "PBEsol": 0.45, "rev-vdW-DF2": 0.4}, {"member": "Ir", "note": "The surface reacts, and a lower structure may well have been missed.", "r²SCAN+rVV10": 1.01, "PBEsol": 0.76, "rev-vdW-DF2": 0.77}, {"member": "Mg", "note": "The surface reacts, and a lower structure may well have been missed.", "r²SCAN+rVV10": -1.27, "PBEsol": -1.15, "rev-vdW-DF2": -1.42}, {"member": "Nb", "note": "The surface reacts, and a lower structure may well have been missed.", "r²SCAN+rVV10": -0.21, "PBEsol": -0.35, "rev-vdW-DF2": -0.73}, {"member": "Ni", "note": "The surface reacts, and a lower structure may well have been missed.", "r²SCAN+rVV10": 0.44, "PBEsol": 0.22, "rev-vdW-DF2": 0.23}, {"member": "Pd", "note": "A reacted structure lies 1.2 eV lower in r²SCAN+rVV10. Its own record lists doubts.", "r²SCAN+rVV10": 1.15, "PBEsol": 0.86, "rev-vdW-DF2": 0.92}, {"member": "Pt", "note": "The surface reacts, and a lower structure may well have been missed.", "r²SCAN+rVV10": 0.46, "PBEsol": 0.19, "rev-vdW-DF2": 0.23}, {"member": "Re", "note": "In HSE06+D3(BJ) a structure is from another search. The surface reacts, and a lower structure may well have been missed.", "r²SCAN+rVV10": 1.56, "PBEsol": 1.29, "rev-vdW-DF2": 1.25}, {"member": "Rh", "note": "Its flat form's atoms differ in height by 1.2 Å, so that form isn't a level layer. A reacted structure lies 3.8 eV lower in r²SCAN+rVV10. Its own record lists doubts.", "r²SCAN+rVV10": 1.65}, {"member": "Ta", "note": "The surface reacts, and a lower structure may well have been missed.", "r²SCAN+rVV10": -0.11, "PBEsol": -0.24, "rev-vdW-DF2": -0.58}, {"member": "W", "note": "The surface reacts, and a lower structure may well have been missed.", "r²SCAN+rVV10": 1.17, "PBEsol": 0.83, "rev-vdW-DF2": 0.61}, {"member": "Zn", "note": "Its flat form's atoms differ in height by 1.2 Å, so that form isn't a level layer. Its own record lists doubts.", "r²SCAN+rVV10": 0.85, "PBEsol": 0.69, "rev-vdW-DF2": 0.49}], "agreement": {"margin": 0.04, "all methods": {"on_each_member's_sign": {"agree": 15, "disagree": 0}, "on_each_pair's_order": {"agree": 96, "disagree": 1, "too_close_to_tell": 8}}, "PBEsol against r²SCAN+rVV10": {"on_each_member's_sign": {"agree": 15, "disagree": 0}, "on_each_pair's_order": {"agree": 99, "disagree": 0, "too_close_to_tell": 6}, "mean_difference": -0.197, "mean_absolute_difference_as_percent_of_the_mean_size": 24.5, "mean_absolute_difference_in_changes_between_members_as_percent_of_their_mean_size": 15.0}, "rev-vdW-DF2 against r²SCAN+rVV10": {"on_each_member's_sign": {"agree": 14, "disagree": 0}, "on_each_pair's_order": {"agree": 83, "disagree": 1, "too_close_to_tell": 7}, "mean_difference": -0.31, "mean_absolute_difference_as_percent_of_the_mean_size": 36.0, "mean_absolute_difference_in_changes_between_members_as_percent_of_their_mean_size": 17.0}}}]}